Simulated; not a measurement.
{"material": "P-3m1 PtS₂(0001) on P2₁/c SrBiO₃(011)", "family": "junctions of semiconductors and insulators", "design": {"substrate": "SrBiO3", "film": "PtS2", "fit": 1}, "method": "One abrupt interface between two stoichiometric slabs in vacuum, at 0 K, with the film strained to the substrate. Indices are on the axes of each space group's standard setting. Each crystal was relaxed beforehand in r²SCAN+rVV10 in VASP. The learned potential PET-MAD ranked its faces and endings, and with D3 chose the arrangement, and but for magnetic metals and some other magnets set the film's thinning and inner displacements and each slab's far face, which DFT holds as they are. r²SCAN+rVV10 in our DFT code (PAW, 480 eV, dipole correction) relaxed up to 6 Å on each side of the interface, and the same atoms of each slab alone, for up to three pairs of endings. The values are those of the pair with the highest work of separation less the cost of its two cuts, which is the potential's less what the bare slabs gain in DFT. Band edges are those of the unstrained bulk crystals in HSE06, plus any spin–orbit shift from r²SCAN in VASP, lined up by the atoms' potentials in each slab's middle, and followed to the interface along any field there.", "check_against_measurements": {"summary": "The valence offsets were compared with published measurements on 103 pairs, whatever face was measured, and the conduction offsets on 40, many of them derived from measured gaps. They were 0.91 and 0.93 eV off (root mean square). Half of the valence offsets were within 0.38 eV, but 19 missed by over 1 eV, and the worst by 3.9 eV. Sorted afterwards, those with a face that is said to be made neutral by a partly filled plane, or with a warning of a field, did no better than predicting no change, and those with a gap of over 6 eV were about 1.2 eV off. The work and the dipole are unchecked. About a fifth of the library was added after this comparison: most of its magnets, ordered alloys and semimetals, every crystal of over 24 atoms, and those with Pr, Nd or a noble gas.", "properties": {"valence offset": {"bar": "missed, with a mean error in a change of 0.92 eV, against a bar of 0.35 and 1.76 for predicting no change", "least_change_taken_as_resolved": "0.95 eV"}, "conduction offset": {"bar": "missed, with a mean error in a change of 0.70 eV, against a bar of 0.35 and 1.42 for predicting no change", "least_change_taken_as_resolved": "0.95 eV"}}}, "warnings": ["Spin–orbit coupling may close or invert SrBiO₃'s gap, which these edges don't allow for, so they may be out by a few tenths of an eV.", "Nothing tests how far the two crystals would react in time, or whether this interface could be grown. Other faces, endings or oxygen contents can give very different values."], "caution": "Some of these results are doubtful; see the notes after them.", "substrate": {"formula": "SrBiO3", "space_group": "P2_1/c", "lattice_lengths_A": [5.937, 6.121, 10.35], "face": "(011)", "cells_in_the_ending": 1, "outer_planes_before_relaxing": "Bi, SrO at 0.9 Å, O₃ at 1.2 Å, SrO₂ at 1.6 Å (the cut goes through a plane of Bi₂, and leaves it partly filled, with Bi)", "on_the_relaxed_bare_face": "each element's outermost atom lies at a depth of 0.0 Å for Bi, 0.6 Å for O and 0.9 Å for Sr", "hse06_gap_eV": 1.09, "r2scan_rvv10_gap_without_spin_orbit_coupling_eV": 0.68, "spin_orbit_coupling_included": true, "bare_ionisation_energy_eV": 4.19, "bare_electron_affinity_eV": 3.1}, "film": {"formula": "PtS2", "space_group": "P-3m1", "lattice_lengths_A": [3.556, 3.556, 5.094], "face": "(0001)", "cells_in_the_ending": 1, "outer_planes_before_relaxing": "S, Pt at 1.2 Å, S at 2.5 Å", "on_the_relaxed_bare_face": "each element's outermost atom lies at a depth of 0.0 Å for S and 1.3 Å for Pt", "note": "The lattice lengths are the unstrained crystal's, and the bare levels the strained film's.", "hse06_gap_eV": 1.2, "r2scan_rvv10_gap_without_spin_orbit_coupling_eV": 0.73, "spin_orbit_coupling_included": true, "bare_ionisation_energy_eV": 5.93, "bare_electron_affinity_eV": 4.73}, "fit": "6 cells of PtS₂(0001) on 1 of SrBiO₃(011), with [1-100] along [100], in 62.1 Å² and 190 atoms; the film is strained by −2.0% and −3.6% in the plane and +4.2% along its normal", "values": {"valence_offset_eV": -0.52, "conduction_offset_eV": -0.41, "work_of_separation_J_per_m2": 0.33, "shortest_distance_across_A": 3.1, "interface_dipole_eV": 1.21, "alignment": "staggered (type II), with the lower conduction edge in PtS₂ and the higher valence edge in SrBiO₃"}, "standard_errors": {"valence_offset_eV": 0.2, "conduction_offset_eV": 0.2, "interface_dipole_eV": 0.2}, "definitions": {"valence_offset_eV": "The film's valence edge less the substrate's.", "conduction_offset_eV": "The film's conduction edge less the substrate's.", "work_of_separation_J_per_m2": "The energy to part the interface into two relaxed slabs, with the film still strained.", "shortest_distance_across_A": "The shortest distance between an atom of the substrate and one of the film.", "interface_dipole_eV": "How far joining raises the film's levels against the substrate's, from where a common vacuum level puts them.", "standard_errors": "Rough allowances for tied endings, a field in a slab, charge in r²SCAN's bands or a semimetal's gap on the k-mesh. They aren't statistical, and leave out the method's own error."}, "search": ["the learned potential PET-MAD, with D3's dispersion, relaxed 32 placings, and has a work of separation of 0.45 J/m² for this one", "SrBiO₃ ends, before relaxing and in one cell of its face, in Bi, SrO at 0.9 Å, O₃ at 1.2 Å, SrO₂ at 1.6 Å (the cut goes through a plane of Bi₂, and leaves it partly filled, with Bi)", "PtS₂ ends, before relaxing and in one cell of its face, in S, Pt at 1.2 Å, S at 2.5 Å"], "other_endings": [], "bonding": "shortest distance across 3.10 Å (S–Bi, the film's atom first); contacts within 1.17 times their covalent radii and 0.7 Å of both atoms' shortest: S–Sr 1.6 per nm² at 3.46 Å", "structure": {"cell_A": [[5.937, 0.0, 0.0], [-0.0, 10.457, 0.0], [0.0, 0.0, 64.0]], "symbols": "Bi O Sr O O O Sr O O Bi Bi O O Sr O O O Sr O Bi Bi O Sr O O O Sr O O Bi Bi O O Sr O O O Sr O Bi Bi O Sr O O O Sr O O Bi Bi O O Sr O O O Sr O Bi Bi O Sr O O O Sr O O Bi Bi O O Sr O O O Sr O Bi Bi O Sr O O O Sr O O Bi Bi O O Sr O O O Sr O Bi S Pt S S Pt S S Pt S S Pt S S Pt S S Pt S S Pt S S Pt S S Pt S S Pt S S Pt S S Pt S S Pt S S Pt S S Pt S S Pt S S Pt S S Pt S S Pt S S Pt S S Pt S S Pt S S Pt S S Pt S S Pt S S Pt S S Pt S S Pt S S Pt S S Pt S", "substrate_atoms": 100, "positions_from_the_learned_potential_A": [[2.87, 5.61, 6.81], [4.18, 4.19, 7.52], [3.03, 1.82, 7.85], [3.54, 7.27, 7.82], [1.29, 9.56, 8.05], [4.26, 10.22, 8.05], [5.91, 7.58, 8.3], [0.68, 2.35, 8.05], [1.33, 5.38, 8.2], [2.96, 9.07, 9.08], [5.84, 3.9, 9.07], [4.31, 2.64, 9.82], [5.21, 5.64, 10.01], [5.9, 0.49, 9.8], [1.85, 7.75, 10.32], [4.66, 8.67, 10.33], [2.43, 0.22, 10.43], [2.8, 5.45, 10.58], [1.18, 3.47, 10.71], [3.0, 2.06, 11.58], [5.91, 7.31, 11.63], [4.83, 0.92, 12.34], [3.05, 9.22, 12.56], [3.58, 4.03, 12.66], [1.25, 5.85, 12.84], [4.08, 6.94, 12.91], [0.08, 3.62, 13.06], [0.62, 8.96, 13.07], [1.72, 1.33, 13.35], [2.97, 5.52, 14.05], [0.0, 0.29, 14.05], [4.22, 9.71, 14.74], [5.32, 2.08, 15.02], [5.86, 7.41, 15.03], [1.86, 4.09, 15.18], [4.69, 5.19, 15.25], [2.35, 7.01, 15.44], [2.89, 1.82, 15.53], [1.11, 10.12, 15.76], [2.97, 8.96, 16.53], [0.0, 3.73, 16.53], [4.83, 7.8, 17.3], [3.05, 5.63, 17.52], [3.58, 0.45, 17.62], [1.25, 2.27, 17.8], [4.08, 3.36, 17.87], [0.08, 0.04, 18.02], [0.62, 5.38, 18.03], [1.72, 8.2, 18.32], [2.97, 1.94, 19.01], [-0.0, 7.16, 19.01], [4.22, 6.13, 19.7], [5.32, 8.95, 19.98], [5.86, 3.83, 19.99], [1.86, 0.51, 20.15], [4.69, 1.61, 20.21], [2.35, 3.42, 20.4], [2.89, 8.7, 20.5], [1.11, 6.53, 20.72], [2.97, 5.37, 21.49], [0.0, 0.15, 21.49], [4.83, 4.21, 22.26], [3.05, 2.05, 22.48], [3.58, 7.32, 22.58], [1.25, 9.14, 22.77], [4.08, 10.24, 22.83], [0.08, 6.92, 22.99], [0.62, 1.8, 23.0], [1.72, 4.62, 23.28], [2.97, 8.81, 23.97], [-0.0, 3.58, 23.97], [4.22, 2.54, 24.66], [5.32, 5.37, 24.95], [5.86, 0.25, 24.96], [1.86, 7.39, 25.11], [4.69, 8.48, 25.18], [2.35, 10.3, 25.36], [2.89, 5.11, 25.46], [1.11, 2.95, 25.68], [2.94, 1.78, 26.47], [5.91, 7.0, 26.54], [4.91, 0.8, 27.19], [2.96, 8.87, 27.52], [3.54, 3.78, 27.54], [1.31, 5.51, 27.53], [4.04, 6.64, 27.75], [0.01, 3.38, 27.77], [0.53, 8.64, 27.96], [1.73, 0.96, 28.18], [2.93, 5.23, 28.94], [5.88, 0.06, 28.9], [4.17, 9.59, 29.55], [5.19, 1.98, 29.86], [5.87, 7.52, 30.21], [1.81, 3.51, 29.82], [4.95, 5.01, 29.88], [2.16, 6.51, 30.26], [2.86, 1.01, 30.43], [0.99, 9.9, 30.53], [0.06, 3.58, 31.0], [0.07, 10.4, 57.19], [5.03, 8.65, 55.89], [1.08, 8.65, 54.62], [0.13, 10.41, 51.91], [5.09, 8.67, 50.62], [1.14, 8.66, 49.33], [0.13, 10.41, 46.6], [5.09, 8.67, 45.31], [1.14, 8.66, 44.03], [0.13, 10.41, 41.29], [5.09, 8.67, 40.01], [1.14, 8.66, 38.72], [0.2, 10.39, 35.94], [5.17, 8.65, 34.64], [1.23, 8.63, 33.35], [0.07, 3.43, 57.19], [5.03, 1.68, 55.89], [1.08, 1.68, 54.62], [0.13, 3.44, 51.91], [5.09, 1.69, 50.62], [1.14, 1.69, 49.33], [0.13, 3.44, 46.6], [5.09, 1.69, 45.31], [1.14, 1.69, 44.03], [0.13, 3.44, 41.29], [5.09, 1.69, 40.01], [1.14, 1.69, 38.72], [0.15, 3.42, 36.01], [5.13, 1.68, 34.69], [1.21, 1.7, 33.41], [3.04, 1.68, 57.19], [2.06, 10.4, 55.89], [4.05, 10.4, 54.62], [3.1, 1.69, 51.91], [2.12, 10.41, 50.62], [4.11, 10.41, 49.33], [3.1, 1.69, 46.6], [2.12, 10.41, 45.31], [4.11, 10.41, 44.03], [3.1, 1.69, 41.29], [2.12, 10.41, 40.01], [4.11, 10.41, 38.72], [3.15, 1.66, 35.97], [2.19, 10.39, 34.66], [4.18, 10.42, 33.36], [0.07, 6.91, 57.19], [5.03, 5.17, 55.89], [1.08, 5.17, 54.62], [0.13, 6.92, 51.91], [5.09, 5.18, 50.62], [1.14, 5.18, 49.33], [0.13, 6.92, 46.6], [5.09, 5.18, 45.31], [1.14, 5.18, 44.03], [0.13, 6.92, 41.29], [5.09, 5.18, 40.01], [1.14, 5.18, 38.72], [0.19, 6.94, 35.94], [5.14, 5.18, 34.71], [1.2, 5.19, 33.45], [3.04, 5.17, 57.19], [2.06, 3.42, 55.89], [4.05, 3.43, 54.62], [3.1, 5.18, 51.91], [2.12, 3.44, 50.62], [4.11, 3.44, 49.33], [3.1, 5.18, 46.6], [2.12, 3.44, 45.31], [4.11, 3.44, 44.03], [3.1, 5.18, 41.29], [2.12, 3.44, 40.01], [4.11, 3.44, 38.72], [3.15, 5.18, 36.0], [2.15, 3.43, 34.74], [4.11, 3.43, 33.46], [3.04, 8.65, 57.19], [2.06, 6.91, 55.89], [4.05, 6.91, 54.62], [3.1, 8.67, 51.91], [2.12, 6.92, 50.62], [4.11, 6.92, 49.33], [3.1, 8.67, 46.6], [2.12, 6.92, 45.31], [4.11, 6.92, 44.03], [3.1, 8.67, 41.29], [2.12, 6.92, 40.01], [4.11, 6.92, 38.72], [3.18, 8.67, 35.94], [2.19, 6.93, 34.68], [4.19, 6.9, 33.37]], "relaxed_positions_A": [[2.87, 5.61, 6.81], [4.18, 4.19, 7.52], [3.03, 1.82, 7.85], [3.54, 7.27, 7.82], [1.29, 9.56, 8.05], [4.26, 10.22, 8.05], [5.91, 7.58, 8.3], [0.68, 2.35, 8.05], [1.33, 5.38, 8.2], [2.96, 9.07, 9.08], [5.84, 3.9, 9.07], [4.31, 2.64, 9.82], [5.21, 5.64, 10.01], [5.9, 0.49, 9.8], [1.85, 7.75, 10.32], [4.66, 8.67, 10.33], [2.43, 0.22, 10.43], [2.8, 5.45, 10.58], [1.18, 3.47, 10.71], [3.0, 2.06, 11.58], [5.91, 7.31, 11.63], [4.83, 0.92, 12.34], [3.05, 9.22, 12.56], [3.58, 4.03, 12.66], [1.25, 5.85, 12.84], [4.08, 6.94, 12.91], [0.08, 3.62, 13.06], [0.62, 8.96, 13.07], [1.72, 1.33, 13.35], [2.97, 5.52, 14.05], [0.0, 0.29, 14.05], [4.22, 9.71, 14.74], [5.32, 2.08, 15.02], [5.86, 7.41, 15.03], [1.86, 4.09, 15.18], [4.69, 5.19, 15.25], [2.35, 7.01, 15.44], [2.89, 1.82, 15.53], [1.11, 10.12, 15.76], [2.97, 8.96, 16.53], [0.0, 3.73, 16.53], [4.83, 7.8, 17.3], [3.05, 5.63, 17.52], [3.58, 0.45, 17.62], [1.25, 2.27, 17.8], [4.08, 3.36, 17.87], [0.08, 0.04, 18.02], [0.62, 5.38, 18.03], [1.72, 8.2, 18.32], [2.97, 1.94, 19.01], [0.0, 7.16, 19.01], [4.22, 6.13, 19.7], [5.32, 8.95, 19.98], [5.86, 3.83, 19.99], [1.86, 0.51, 20.15], [4.69, 1.61, 20.21], [2.35, 3.42, 20.4], [2.89, 8.7, 20.5], [1.11, 6.53, 20.72], [2.97, 5.37, 21.49], [0.0, 0.15, 21.49], [4.83, 4.21, 22.26], [3.05, 2.05, 22.48], [3.58, 7.32, 22.58], [1.25, 9.14, 22.77], [4.08, 10.24, 22.83], [0.08, 6.92, 22.99], [0.62, 1.8, 23.0], [1.72, 4.62, 23.28], [2.97, 8.81, 23.97], [0.0, 3.58, 23.97], [4.22, 2.54, 24.66], [5.32, 5.37, 24.95], [5.86, 0.25, 24.96], [1.86, 7.39, 25.11], [4.69, 8.48, 25.18], [2.35, 10.3, 25.36], [2.89, 5.11, 25.46], [1.11, 2.95, 25.68], [2.95, 1.78, 26.45], [5.93, 7.0, 26.5], [4.88, 0.79, 27.21], [2.99, 8.88, 27.49], [3.54, 3.77, 27.56], [1.32, 5.53, 27.56], [4.09, 6.66, 27.85], [0.02, 3.37, 27.78], [0.55, 8.66, 27.93], [1.71, 0.98, 28.16], [2.93, 5.23, 28.96], [5.9, 0.04, 28.91], [4.18, 9.57, 29.54], [5.21, 1.97, 29.9], [5.85, 7.44, 30.06], [1.82, 3.48, 29.86], [4.97, 4.97, 29.93], [2.17, 6.47, 30.32], [2.87, 1.02, 30.35], [1.0, 9.89, 30.55], [0.08, 3.55, 31.03], [0.06, 10.39, 57.29], [5.02, 8.65, 55.99], [1.07, 8.65, 54.72], [0.12, 10.4, 52.01], [5.08, 8.66, 50.72], [1.13, 8.66, 49.44], [0.12, 10.4, 46.7], [5.08, 8.66, 45.42], [1.13, 8.66, 44.13], [0.12, 10.4, 41.39], [5.08, 8.66, 40.11], [1.13, 8.66, 38.82], [0.18, 10.4, 35.96], [5.15, 8.66, 34.68], [1.21, 8.64, 33.39], [0.06, 3.42, 57.29], [5.02, 1.67, 55.99], [1.07, 1.68, 54.72], [0.12, 3.43, 52.01], [5.08, 1.69, 50.72], [1.13, 1.69, 49.44], [0.12, 3.43, 46.7], [5.08, 1.69, 45.42], [1.13, 1.69, 44.13], [0.12, 3.43, 41.39], [5.08, 1.69, 40.11], [1.13, 1.69, 38.82], [0.13, 3.42, 36.01], [5.12, 1.69, 34.69], [1.21, 1.68, 33.42], [3.03, 1.68, 57.29], [2.05, 10.39, 55.99], [4.04, 10.39, 54.72], [3.09, 1.69, 52.01], [2.11, 10.4, 50.72], [4.1, 10.4, 49.44], [3.09, 1.69, 46.7], [2.11, 10.4, 45.42], [4.1, 10.4, 44.13], [3.09, 1.69, 41.39], [2.11, 10.4, 40.11], [4.1, 10.4, 38.82], [3.15, 1.67, 35.98], [2.17, 10.39, 34.69], [4.15, 10.4, 33.38], [0.06, 6.9, 57.29], [5.02, 5.16, 55.99], [1.07, 5.16, 54.72], [0.12, 6.92, 52.01], [5.08, 5.17, 50.72], [1.13, 5.17, 49.44], [0.12, 6.92, 46.7], [5.08, 5.17, 45.42], [1.13, 5.17, 44.13], [0.12, 6.92, 41.39], [5.08, 5.17, 40.11], [1.13, 5.17, 38.82], [0.17, 6.93, 35.98], [5.12, 5.18, 34.72], [1.2, 5.21, 33.46], [3.03, 5.16, 57.29], [2.05, 3.42, 55.99], [4.04, 3.42, 54.72], [3.09, 5.17, 52.01], [2.11, 3.43, 50.72], [4.1, 3.43, 49.44], [3.09, 5.17, 46.7], [2.11, 3.43, 45.42], [4.1, 3.43, 44.13], [3.09, 5.17, 41.39], [2.11, 3.43, 40.11], [4.1, 3.43, 38.82], [3.14, 5.17, 36.02], [2.14, 3.43, 34.75], [4.08, 3.43, 33.45], [3.03, 8.65, 57.29], [2.05, 6.9, 55.99], [4.04, 6.91, 54.72], [3.09, 8.66, 52.01], [2.11, 6.92, 50.72], [4.1, 6.92, 49.44], [3.09, 8.66, 46.7], [2.11, 6.92, 45.42], [4.1, 6.92, 44.13], [3.09, 8.66, 41.39], [2.11, 6.92, 40.11], [4.1, 6.92, 38.82], [3.17, 8.67, 35.98], [2.17, 6.93, 34.72], [4.16, 6.92, 33.4]], "largest_force_eV_per_A": 0.028}, "notes_on_the_results": {"warnings": ["SrBiO₃'s bare levels, and so the dipole, are those of its partly filled plane, and may be far from a real surface's. So may the line-up, where the crystals hardly bond.", "In r²SCAN's narrower gaps the two crystals' bands overlap, so charge that passes between them may make the offsets too small."]}, "run_times": ["structure search with the learned potential PET-MAD and D3 (190 atoms): 376 s on 16 vCPUs (AMD EPYC).", "r²SCAN+rVV10 potentials and edges of a bulk crystal in our DFT code, 2 runs (3 to 20 atoms): 4 to 9 s each on 16 vCPUs (AMD EPYC).", "HSE06 band edges of a bulk crystal in our DFT code (20 atoms): 9 s on 60 vCPUs (AMD EPYC).", "HSE06 band edges of a bulk crystal in our DFT code (3 atoms): 6 s on 16 vCPUs (Intel Xeon).", "r²SCAN+rVV10 relaxation of a slab in our DFT code, 3 runs (90 to 190 atoms): 52 to 1,247 s each on 16 vCPUs (AMD EPYC).", "r²SCAN+rVV10 single point of a slab in our DFT code, 3 runs (90 to 190 atoms): 35 to 596 s each on 16 vCPUs (AMD EPYC, Intel Xeon)."]}